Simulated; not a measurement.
{"series": "Local modes of Si_Hf–H_i(+1) across hosts", "what_changes": "the host", "about": "These values are gathered from the members' own records, and the series may have further members that aren't given here. A pair of members is compared in the methods that have both. The methods disagree on it if two put it in opposite orders, each by more than any stated margin, and it's otherwise too close to tell if one is within that margin. Signs are counted likewise. A percentage is null where the mean size is within the margin. Agreement between methods doesn't show that they're right.", "quantities": [{"quantity": "the harmonic wavenumber of the highest local vibrational mode of the defect's light atoms and their neighbours, in cm⁻¹", "methods_and_checks": ["Plane-wave PAW DFT in VASP, by finite displacements, in cells of 64 to 224 sites. Each method relaxes the defect itself, on one fixed lattice. A mode counts as local only outside the host's phonon bands, so a defect with none may still vibrate faster than one whose mode lies in a gap between them. Another method's value is for the mode that is highest in r²SCAN, though it may not be that method's own highest. It's r²SCAN's value times their ratio, which may be from a smaller cell or fewer k-points. A small v is a vacancy. For modes of H, r²SCAN passed a check against 43 measured lines, mostly stretches, in Si, Ge, III–V and II–VI compounds and oxides. Taking the anharmonic fundamental where one is given, it was 3.3% off on average and 12% at worst, and its changes between defects in one host were 15% off, with the right sign in all 61 that were over 3%. Ten of those stretches have only a harmonic value, which was 5% too high on average. With the same anharmonic shifts, HSE06 was about 4% off (mostly too high), PBEsol 6% (mostly too low) and RPBE 3%."], "members": [{"member": "Hf₀.₅Zr₀.₅O₂ in hafnia's polar orthorhombic form, with Hf and Zr in alternate (001) planes", "note": "In r²SCAN it lies 349% above the host's phonon bands. The light atom with the largest share is H (94%), which is nearest to O at 0.98 Å and Zr at 2.51 Å. Its form may be metastable in r²SCAN.", "r²SCAN": 3516.0, "HSE06": 3610.0, "PBEsol": 3221.0, "RPBE": 3330.0}, {"member": "hafnon, HfSiO₄", "note": "In r²SCAN it lies 180% above the host's phonon bands. The light atom with the largest share is H (94%), which is nearest to O at 1.00 Å.", "r²SCAN": 3131.0, "HSE06": 3231.0, "PBEsol": 2643.0, "RPBE": 2900.0}, {"member": "monoclinic HfO₂", "note": "In r²SCAN it lies 300% above the host's phonon bands. The light atom with the largest share is H (94%), which is nearest to O at 0.99 Å and Hf at 2.56 Å.", "r²SCAN": 3278.0, "HSE06": 3351.0, "PBEsol": 3039.0, "RPBE": 3174.0}, {"member": "polar orthorhombic HfO₂", "note": "In r²SCAN it lies 338% above the host's phonon bands. The light atom with the largest share is H (94%), which is nearest to O at 0.98 Å and Hf at 2.48 Å.", "r²SCAN": 3446.0, "HSE06": 3557.0, "PBEsol": 3156.0, "RPBE": 3262.0}], "agreement": {"margin": 10.0, "all methods": {"on_each_member's_sign": {"agree": 4, "disagree": 0}, "on_each_pair's_order": {"agree": 6, "disagree": 0}}, "HSE06 against r²SCAN": {"on_each_member's_sign": {"agree": 4, "disagree": 0}, "on_each_pair's_order": {"agree": 6, "disagree": 0}, "mean_difference": 94.5, "mean_absolute_difference_as_percent_of_the_mean_size": 2.8, "mean_absolute_difference_in_changes_between_members_as_percent_of_their_mean_size": 9.1}, "PBEsol against r²SCAN": {"on_each_member's_sign": {"agree": 4, "disagree": 0}, "on_each_pair's_order": {"agree": 6, "disagree": 0}, "mean_difference": -328.0, "mean_absolute_difference_as_percent_of_the_mean_size": 9.8, "mean_absolute_difference_in_changes_between_members_as_percent_of_their_mean_size": 56.8}, "RPBE against r²SCAN": {"on_each_member's_sign": {"agree": 4, "disagree": 0}, "on_each_pair's_order": {"agree": 6, "disagree": 0}, "mean_difference": -176.0, "mean_absolute_difference_as_percent_of_the_mean_size": 5.3, "mean_absolute_difference_in_changes_between_members_as_percent_of_their_mean_size": 28.9}}}]}